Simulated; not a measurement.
{"formula": "RhGeSe", "space_group": "P2_1", "property": "effective masses", "method": {"name": "r²SCAN without spin–orbit coupling or phonons, as the bare bands' conductivity masses, averaged over each edge's carriers at 300 K", "program": "The DFT code and BoltzTraP2 26.3.1", "known_error": "We have no test on the edges of a gap that may lie between d levels, whose masses depend strongly on the functional."}, "notes": ["A carrier's mass is the harmonic mean over directions.", "The distance to the next band is the least at one k-point, among the states within 0.1 eV of the edge.", "Coordinates of k are in the reciprocal axes of the conventional cell."], "caution": "Some of these results are doubtful; see the notes after them.", "structure": {"cell": {"a": 6.163, "b": 6.131, "c": 6.252, "beta": 114.68}, "sites": [["Ge", "2a", 0.15, 0, 0.1243], ["Ge", "2a", 0.345, 0.4949, 0.4286], ["Rh", "2a", 0.2694, 0.1385, 0.5417], ["Rh", "2a", 0.2787, 0.6394, 0.0426], ["Se", "2a", 0.155, 0.7544, 0.6221], ["Se", "2a", 0.3355, 0.2583, 0.936]], "relaxed_in": "r²SCAN", "starting_structure": "a guess, made by putting other elements into a known structure and scaling its cell"}, "values": {"electron_mass_mₑ": 0.95, "electron_masses_by_direction_mₑ": {"at 3° from c": 0.47, "at 3° from the normal to the bc plane": 1.3, "along b": 3.3}, "electron_density_of_states_mass_mₑ": 1.2, "effective_density_of_conduction_states_at_300_K_per_cm3": 3.4e+19, "conduction_bottom_at": "zone-boundary point k = (0, 0, 0.5)", "distance_to_the_next_conduction_band_eV": 0.31, "hole_mass_mₑ": 0.58, "hole_masses_by_direction_mₑ": {"at 10° from the normal to the bc plane": 0.31, "along b": 0.85, "at 10° from c": 1.3}, "hole_density_of_states_mass_mₑ": 1.2, "effective_density_of_valence_states_at_300_K_per_cm3": 3.4e+19, "valence_top_at": "near k = (0.49, 0.35, 0.01)", "distance_to_the_next_valence_band_eV": 0.19}, "ground_state": {"method": "r²SCAN", "program": "dft", "energy_above_hull_meV_per_atom": 60, "magnetic_order": "none"}, "notes_on_the_results": {"notes": ["The gap of these bands, 0.39 eV, is well under HSE06's with spin–orbit coupling, 0.67, but HSE06 can overstate the gaps of such compounds, so either may be the nearer.", "The remaining notes are on the crystal's structure and ground state.", "The crystal lies 60 meV per atom above another structure of this formula, one built by analogy in space group Pbca.", "In r²SCAN, a gap as narrow as this crystal's is often half the real one, or less."]}, "run_times": {"this_property": ["r²SCAN single point with band energies, 6 runs (12 atoms, 5×5×5 k-mesh): from 16 s (bands at 75 k-points) to 36 s (bands at 320 k-points) on 16 vCPUs (AMD EPYC), summing to 2.8 min.", "r²SCAN single point with band energies (12 atoms, 5×5×5 k-mesh, bands at 1 k-point): 26 s on 4 vCPUs (AMD EPYC).", "BoltzTraP2, band interpolation and Boltzmann transport (12 atoms, 4 bands, 623 irreducible k-points): 22 s on 4 vCPUs (AMD EPYC).", "Together these used 48 vCPU-minutes."]}}